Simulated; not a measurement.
{"series": "Clusters of 4 atoms on Ir(111)", "what_changes": "the metal", "about": "These values are gathered from the members' own records, and the series may have further members that aren't given here. A pair of members is compared in the methods that have both. The methods disagree on it if two put it in opposite orders, each by more than any stated margin, and it's otherwise too close to tell if one is within that margin. Signs are counted likewise. A percentage is null where the mean size is within the margin. Agreement between methods doesn't show that they're right.", "quantities": [{"quantity": "heaped less flat, for the whole cluster (positive if flat is lower), in eV", "methods_and_checks": ["Slab DFT in our DFT code, on the lowest flat and heaped clusters that a search with learned potentials and DFT found. Each semilocal method relaxed those, and any hybrid's or VASP's values are single points. A positive binding is a gain. One that breaks or much stretches a bond of the slab counts as reacted, and is used only where no other was found, or where most clusters react. A cluster is heaped if an atom sits on top of others, or stands over 1.2 Å above one and clearly further from the slab, so an upright one counts. Any other is called flat, and can be tilted, puckered or even three-dimensional. Either may be a saddle. This method missed our own marks against measurements. In r²SCAN+rVV10, dimers' binding on metals had a median error of 47% (0.09 eV; always guessing the measured median gives 34%), too strong in 6 of 14, with the right sign in 10 of 11 changes over 0.1 eV. Lone atoms' binding, nearly all on metals, had a median error of 26% (0.53 eV; always guessing the measured median gives 15%), too strong in 21 of 26, with the right sign in 48 of 62 changes over 0.1 eV. Whether the flat cluster of six is the lower gave the observed wetting in 50 of 59 pairs, and wrongly said 'wets' in 9 and 'does not wet' in 0, while guessing that metals alone are wetted gets 50. No nitride, silica or passivated face was among these. The search can miss a form's lowest cluster, and the slab, its mesh or a sheet's cell can be too small. A search of twice the effort from another seed, on 25 random pairs whose surface mostly stays intact, ended over 0.1 eV lower for 8 of 129 structures and as much higher for 1 (by at most 1.2 eV, or 11% of that one's binding against free atoms). It found 6 forms that the first hadn't, and missed 3. With a denser mesh (and a metal one layer thicker) or a wider sheet, the binding per atom of 12 clusters of four against free atoms moved by at most 0.09 eV (2%). Heaped less flat moved by at most 0.11 eV (10% of its mean size), but for one case whose new search missed the lowest heap, by 2.0 eV."], "members": [{"member": "Ag", "r²SCAN+rVV10": 0.69, "RPBE": 0.3, "PBEsol": 0.6}, {"member": "Al", "r²SCAN+rVV10": 1.77, "RPBE": 1.39, "PBEsol": 1.67}, {"member": "Au", "note": "Its own record lists doubts.", "r²SCAN+rVV10": 0.35, "RPBE": 0.01, "PBEsol": 0.3}, {"member": "Bi", "r²SCAN+rVV10": 3.24, "RPBE": 2.63, "PBEsol": 2.94}, {"member": "Co", "r²SCAN+rVV10": 1.0, "RPBE": 0.62}, {"member": "Cu", "r²SCAN+rVV10": 0.87, "RPBE": 0.54, "PBEsol": 0.82}, {"member": "Fe", "r²SCAN+rVV10": 1.42, "RPBE": 0.84}, {"member": "In", "note": "Its own record lists doubts.", "r²SCAN+rVV10": 1.16, "RPBE": 0.72, "PBEsol": 1.03}, {"member": "Ir", "note": "Its own record lists doubts.", "r²SCAN+rVV10": 0.63, "RPBE": 0.17, "PBEsol": 0.44}, {"member": "Mg", "r²SCAN+rVV10": 1.95, "RPBE": 1.51, "PBEsol": 1.83}, {"member": "Mn", "r²SCAN+rVV10": 2.03, "RPBE": 1.65, "PBEsol": 1.98}, {"member": "Mo", "note": "Its own record lists doubts.", "r²SCAN+rVV10": 1.61, "RPBE": 1.24, "PBEsol": 1.61}, {"member": "Nb", "note": "Its own record lists doubts.", "r²SCAN+rVV10": 1.44, "RPBE": 1.09, "PBEsol": 1.3}, {"member": "Ni", "r²SCAN+rVV10": 0.74, "RPBE": 0.67}, {"member": "Pd", "note": "Its own record lists doubts.", "r²SCAN+rVV10": 1.57, "RPBE": 1.18, "PBEsol": 1.48}, {"member": "Pt", "note": "Its own record lists doubts.", "r²SCAN+rVV10": 0.86, "RPBE": 0.64, "PBEsol": 0.91}, {"member": "Re", "r²SCAN+rVV10": 1.39, "RPBE": 0.99, "PBEsol": 1.27}, {"member": "Rh", "note": "Its own record lists doubts.", "r²SCAN+rVV10": 1.41, "RPBE": 0.91, "PBEsol": 1.18}, {"member": "Ru", "r²SCAN+rVV10": 1.4, "RPBE": 0.94, "PBEsol": 1.15}, {"member": "Sb", "r²SCAN+rVV10": 3.33, "RPBE": 2.82, "PBEsol": 3.18}, {"member": "Sn", "note": "Its own record lists doubts.", "r²SCAN+rVV10": 2.08, "RPBE": 1.74, "PBEsol": 1.88}, {"member": "Ta", "note": "A reacted structure lies 2.4 eV lower in r²SCAN+rVV10. Its own record lists doubts.", "r²SCAN+rVV10": 1.43, "RPBE": 1.06, "PBEsol": 1.24}, {"member": "Ti", "r²SCAN+rVV10": 3.13, "RPBE": 2.79, "PBEsol": 3.27}, {"member": "W", "r²SCAN+rVV10": 1.05, "RPBE": 0.68, "PBEsol": 1.1}, {"member": "Zn", "note": "Its own record lists doubts.", "r²SCAN+rVV10": 1.11, "RPBE": 0.74, "PBEsol": 0.99}], "agreement": {"margin": 0.05, "RPBE against r²SCAN+rVV10": {"on_each_member's_sign": {"agree": 24, "disagree": 0, "too_close_to_tell": 1}, "on_each_pair's_order": {"agree": 269, "disagree": 2, "too_close_to_tell": 29}, "mean_difference": -0.392, "mean_absolute_difference_as_percent_of_the_mean_size": 26.0, "mean_absolute_difference_in_changes_between_members_as_percent_of_their_mean_size": 13.0}, "PBEsol against r²SCAN+rVV10": {"on_each_member's_sign": {"agree": 22, "disagree": 0}, "on_each_pair's_order": {"agree": 211, "disagree": 4, "too_close_to_tell": 16}, "mean_difference": -0.106, "mean_absolute_difference_as_percent_of_the_mean_size": 8.1, "mean_absolute_difference_in_changes_between_members_as_percent_of_their_mean_size": 13.3}}}, {"quantity": "binding per atom, against lone adatoms, in eV", "methods_and_checks": ["Slab DFT in our DFT code, on the lowest flat and heaped clusters that a search with learned potentials and DFT found. Each semilocal method relaxed those, and any hybrid's or VASP's values are single points. A positive binding is a gain. One that breaks or much stretches a bond of the slab counts as reacted, and is used only where no other was found, or where most clusters react. A cluster is heaped if an atom sits on top of others, or stands over 1.2 Å above one and clearly further from the slab, so an upright one counts. Any other is called flat, and can be tilted, puckered or even three-dimensional. Either may be a saddle. This method missed our own marks against measurements. In r²SCAN+rVV10, dimers' binding on metals had a median error of 47% (0.09 eV; always guessing the measured median gives 34%), too strong in 6 of 14, with the right sign in 10 of 11 changes over 0.1 eV. Lone atoms' binding, nearly all on metals, had a median error of 26% (0.53 eV; always guessing the measured median gives 15%), too strong in 21 of 26, with the right sign in 48 of 62 changes over 0.1 eV. Whether the flat cluster of six is the lower gave the observed wetting in 50 of 59 pairs, and wrongly said 'wets' in 9 and 'does not wet' in 0, while guessing that metals alone are wetted gets 50. No nitride, silica or passivated face was among these. The search can miss a form's lowest cluster, and the slab, its mesh or a sheet's cell can be too small. A search of twice the effort from another seed, on 25 random pairs whose surface mostly stays intact, ended over 0.1 eV lower for 8 of 129 structures and as much higher for 1 (by at most 1.2 eV, or 11% of that one's binding against free atoms). It found 6 forms that the first hadn't, and missed 3. With a denser mesh (and a metal one layer thicker) or a wider sheet, the binding per atom of 12 clusters of four against free atoms moved by at most 0.09 eV (2%). Heaped less flat moved by at most 0.11 eV (10% of its mean size), but for one case whose new search missed the lowest heap, by 2.0 eV."], "members": [{"member": "Ag", "r²SCAN+rVV10": 0.13, "RPBE": 0.03, "PBEsol": 0.14}, {"member": "Al", "r²SCAN+rVV10": 0.15, "RPBE": 0.16, "PBEsol": 0.16}, {"member": "Au", "note": "Its own record lists doubts.", "r²SCAN+rVV10": 0.18, "RPBE": 0.05, "PBEsol": 0.2}, {"member": "Bi", "r²SCAN+rVV10": -0.14, "RPBE": -0.16, "PBEsol": -0.14}, {"member": "Co", "r²SCAN+rVV10": 0.25, "RPBE": 0.3}, {"member": "Cu", "r²SCAN+rVV10": 0.23, "RPBE": 0.16, "PBEsol": 0.23}, {"member": "Fe", "r²SCAN+rVV10": 0.1, "RPBE": 0.11}, {"member": "In", "note": "Its own record lists doubts.", "r²SCAN+rVV10": 0.08, "RPBE": -0.01, "PBEsol": 0.08}, {"member": "Ir", "note": "Its own record lists doubts.", "r²SCAN+rVV10": 0.74, "RPBE": 0.59, "PBEsol": 0.78}, {"member": "Mg", "r²SCAN+rVV10": -0.13, "RPBE": -0.08, "PBEsol": -0.14}, {"member": "Mn", "r²SCAN+rVV10": 0.01, "RPBE": 0.04, "PBEsol": 0.1}, {"member": "Mo", "note": "Its own record lists doubts.", "r²SCAN+rVV10": 0.28, "RPBE": 0.24, "PBEsol": 0.36}, {"member": "Nb", "note": "Its own record lists doubts.", "r²SCAN+rVV10": -0.36, "RPBE": -0.35, "PBEsol": -0.3}, {"member": "Ni", "r²SCAN+rVV10": 0.24, "RPBE": 0.19}, {"member": "Pd", "note": "Its own record lists doubts.", "r²SCAN+rVV10": 0.23, "RPBE": 0.13, "PBEsol": 0.26}, {"member": "Pt", "note": "Its own record lists doubts.", "r²SCAN+rVV10": 0.35, "RPBE": 0.24, "PBEsol": 0.4}, {"member": "Re", "r²SCAN+rVV10": 0.87, "RPBE": 0.74, "PBEsol": 0.89}, {"member": "Rh", "note": "Its own record lists doubts.", "r²SCAN+rVV10": 0.53, "RPBE": 0.37, "PBEsol": 0.51}, {"member": "Ru", "r²SCAN+rVV10": 0.5, "RPBE": 0.57, "PBEsol": 0.76}, {"member": "Sb", "r²SCAN+rVV10": -0.14, "RPBE": -0.15, "PBEsol": -0.12}, {"member": "Sn", "note": "Its own record lists doubts.", "r²SCAN+rVV10": 0.04, "RPBE": 0.0, "PBEsol": 0.05}, {"member": "Ta", "note": "A reacted structure lies 2.4 eV lower in r²SCAN+rVV10. Its own record lists doubts.", "r²SCAN+rVV10": -0.35, "RPBE": -0.36, "PBEsol": -0.35}, {"member": "Ti", "r²SCAN+rVV10": -0.41, "RPBE": -0.38, "PBEsol": -0.4}, {"member": "W", "r²SCAN+rVV10": 0.24, "RPBE": 0.19, "PBEsol": 0.31}, {"member": "Zn", "note": "Its own record lists doubts.", "r²SCAN+rVV10": 0.12, "RPBE": 0.05, "PBEsol": 0.1}], "agreement": {"margin": 0.04, "RPBE against r²SCAN+rVV10": {"on_each_member's_sign": {"agree": 21, "disagree": 0, "too_close_to_tell": 4}, "on_each_pair's_order": {"agree": 253, "disagree": 3, "too_close_to_tell": 44}, "mean_difference": -0.0428, "mean_absolute_difference_as_percent_of_the_mean_size": 23.4, "mean_absolute_difference_in_changes_between_members_as_percent_of_their_mean_size": 22.3}, "PBEsol against r²SCAN+rVV10": {"on_each_member's_sign": {"agree": 20, "disagree": 0, "too_close_to_tell": 2}, "on_each_pair's_order": {"agree": 209, "disagree": 0, "too_close_to_tell": 22}, "mean_difference": 0.0332, "mean_absolute_difference_as_percent_of_the_mean_size": 13.4, "mean_absolute_difference_in_changes_between_members_as_percent_of_their_mean_size": 14.2}}}, {"quantity": "energy per atom over the bulk metal, in eV", "methods_and_checks": ["Slab DFT in our DFT code, on the lowest flat and heaped clusters that a search with learned potentials and DFT found. Each semilocal method relaxed those, and any hybrid's or VASP's values are single points. A positive binding is a gain. One that breaks or much stretches a bond of the slab counts as reacted, and is used only where no other was found, or where most clusters react. A cluster is heaped if an atom sits on top of others, or stands over 1.2 Å above one and clearly further from the slab, so an upright one counts. Any other is called flat, and can be tilted, puckered or even three-dimensional. Either may be a saddle. This method missed our own marks against measurements. In r²SCAN+rVV10, dimers' binding on metals had a median error of 47% (0.09 eV; always guessing the measured median gives 34%), too strong in 6 of 14, with the right sign in 10 of 11 changes over 0.1 eV. Lone atoms' binding, nearly all on metals, had a median error of 26% (0.53 eV; always guessing the measured median gives 15%), too strong in 21 of 26, with the right sign in 48 of 62 changes over 0.1 eV. Whether the flat cluster of six is the lower gave the observed wetting in 50 of 59 pairs, and wrongly said 'wets' in 9 and 'does not wet' in 0, while guessing that metals alone are wetted gets 50. No nitride, silica or passivated face was among these. The search can miss a form's lowest cluster, and the slab, its mesh or a sheet's cell can be too small. A search of twice the effort from another seed, on 25 random pairs whose surface mostly stays intact, ended over 0.1 eV lower for 8 of 129 structures and as much higher for 1 (by at most 1.2 eV, or 11% of that one's binding against free atoms). It found 6 forms that the first hadn't, and missed 3. With a denser mesh (and a metal one layer thicker) or a wider sheet, the binding per atom of 12 clusters of four against free atoms moved by at most 0.09 eV (2%). Heaped less flat moved by at most 0.11 eV (10% of its mean size), but for one case whose new search missed the lowest heap, by 2.0 eV."], "members": [{"member": "Ag", "r²SCAN+rVV10": 0.08, "RPBE": -0.06, "PBEsol": 0.09}, {"member": "Al", "r²SCAN+rVV10": -1.18, "RPBE": -0.94, "PBEsol": -1.06}, {"member": "Au", "note": "Its own record lists doubts.", "r²SCAN+rVV10": 0.19, "RPBE": -0.01, "PBEsol": 0.17}, {"member": "Co", "r²SCAN+rVV10": 0.56, "RPBE": 0.62}, {"member": "Cu", "r²SCAN+rVV10": 0.25, "RPBE": 0.14, "PBEsol": 0.26}, {"member": "Fe", "r²SCAN+rVV10": 0.27, "RPBE": 0.37}, {"member": "Ir", "note": "Its own record lists doubts.", "r²SCAN+rVV10": 1.42, "RPBE": 1.22, "PBEsol": 1.47}, {"member": "Mg", "r²SCAN+rVV10": -1.05, "RPBE": -0.77, "PBEsol": -0.96}, {"member": "Mo", "note": "Its own record lists doubts.", "r²SCAN+rVV10": 0.88, "RPBE": 0.82, "PBEsol": 0.92}, {"member": "Nb", "note": "Its own record lists doubts.", "r²SCAN+rVV10": 0.04, "RPBE": 0.16, "PBEsol": 0.22}, {"member": "Ni", "r²SCAN+rVV10": 0.55, "RPBE": 0.43}, {"member": "Pd", "note": "Its own record lists doubts.", "r²SCAN+rVV10": 0.2, "RPBE": 0.03, "PBEsol": 0.22}, {"member": "Pt", "note": "Its own record lists doubts.", "r²SCAN+rVV10": 0.59, "RPBE": 0.37, "PBEsol": 0.62}, {"member": "Re", "r²SCAN+rVV10": 1.54, "RPBE": 1.42, "PBEsol": 1.59}, {"member": "Rh", "note": "Its own record lists doubts.", "r²SCAN+rVV10": 0.77, "RPBE": 0.65, "PBEsol": 0.89}, {"member": "Ru", "r²SCAN+rVV10": 1.22, "RPBE": 1.1, "PBEsol": 1.34}, {"member": "Ta", "note": "A reacted structure lies 2.4 eV lower in r²SCAN+rVV10. Its own record lists doubts.", "r²SCAN+rVV10": 0.32, "RPBE": 0.39, "PBEsol": 0.47}, {"member": "Ti", "r²SCAN+rVV10": -1.14, "RPBE": -0.9, "PBEsol": -0.96}, {"member": "W", "r²SCAN+rVV10": 1.45, "RPBE": 1.34, "PBEsol": 1.42}, {"member": "Zn", "note": "Its own record lists doubts.", "r²SCAN+rVV10": -0.51, "RPBE": -0.49, "PBEsol": -0.45}], "agreement": {"margin": 0.04, "RPBE against r²SCAN+rVV10": {"on_each_member's_sign": {"agree": 16, "disagree": 1, "too_close_to_tell": 3}, "on_each_pair's_order": {"agree": 174, "disagree": 2, "too_close_to_tell": 14}, "mean_difference": -0.028, "mean_absolute_difference_as_percent_of_the_mean_size": 19.8, "mean_absolute_difference_in_changes_between_members_as_percent_of_their_mean_size": 19.2}, "PBEsol against r²SCAN+rVV10": {"on_each_member's_sign": {"agree": 16, "disagree": 0, "too_close_to_tell": 1}, "on_each_pair's_order": {"agree": 126, "disagree": 1, "too_close_to_tell": 9}, "mean_difference": 0.0694, "mean_absolute_difference_as_percent_of_the_mean_size": 10.0, "mean_absolute_difference_in_changes_between_members_as_percent_of_their_mean_size": 7.5}}}]}